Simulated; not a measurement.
{"formula": "FrCoS2", "space_group": "Immm", "property": "magnetic ground state among collinear orders", "method": {"name": "r²SCAN+rVV10", "program": "dft", "known_error": "On metals of V to Ni other than oxides and halides in our tests, it told rightly whether a magnet has a net moment or is an antiferromagnet in 82 of 96, made strong magnets' net moments 14% too large on average, and gave moments to 13 of 22 that have no magnetic order."}, "notes": ["The moments are spins alone, and a site's is that within a sphere whose radius is about 0.4 of its atom's shortest bond.", "A label such as S1 counts that element's sites, in the structure's order.", "The values with spin–orbit coupling rest on a further run, with no atom moved and the spins started along c. All the others leave it out.", "Moments that are too large can reverse the polarisation's sign, as they do in iron.", "Nearly all the compounds of Fr from which the hull is built are copies of like elements' compounds, so a missing competing phase is likelier than usual.", "In our tests, without rVV10, r²SCAN made most magnetic metals' net moments too large, a few by over half. A weak moment can be several times too large, and even a large one may not be real.", "Without a U, r²SCAN+rVV10 can turn an insulating sulfide or selenide with moments into a metal, as r²SCAN did GaV₄S₈ in our tests, though most such metals had no gap in HSE06 either."], "caution": "Some of these results are doubtful; see the notes after them.", "structure": {"cell": {"a": 5.376, "b": 7.142, "c": 11.936}, "sites": [["Fr", "4i", 0, 0, 0.3291], ["Co", "4e", 0.248, 0, 0], ["S", "4g", 0, 0.2414, 0], ["S", "4j", 0.5, 0, 0.1438]], "relaxed_in": "r²SCAN+rVV10", "starting_structure": "a guess, made by putting other elements into another crystal's structure, with its cell estimated from like compounds, by learned potentials and a fit to DFT's volumes"}, "values": {"magnetic_order": "ferrimagnetic", "kind_of_order_is_decided_in_this_method": true, "net_moment_μB_per_formula_unit": 0.59, "magnetisation_T": 0.06, "site_moments_μB": {"Co": [2.24, -1.7], "S1": 0.1, "S2": 0.09}, "spin_polarisation_at_fermi_level_percent": -1, "with_spin_orbit": {"sizes_of_spin_moments_μB": {"Co": {"from": 1.66, "to": 2.25}}, "net_spin_moment_μB_per_formula_unit": 0.62}, "without_it_on_the_same_k_points": {"sizes_of_spin_moments_μB": {"Co": {"from": 1.66, "to": 2.25}}, "net_spin_moment_μB_per_formula_unit": 0.63}, "list_of_orders": [{"order": "the ground state's order (spins opposed in all of the Co–Co pairs at 2.66 Å, all at 2.71 Å, none at 7.05 Å and none at 7.24 Å)", "energy_meV_per_magnetic_atom": -36}, {"order": "spins opposed in all of the Co–Co pairs at 2.66 Å, none at 2.71 Å, half at 7.05 Å and all at 7.24 Å", "energy_meV_per_magnetic_atom": -33}, {"order": "spins opposed in all of the Co–Co pairs at 2.66 Å, none at 2.71 Å, half at 7.05 Å and none at 7.24 Å", "energy_meV_per_magnetic_atom": -28}, {"order": "spins opposed in all of the Co–Co pairs at 2.66 Å, all at 2.71 Å, half at 7.05 Å and all at 7.24 Å", "energy_meV_per_magnetic_atom": -23}, {"order": "parallel spins (2.5 μB on Co)", "energy_meV_per_magnetic_atom": 0}]}, "ground_state": {"method": "r²SCAN+rVV10", "program": "dft", "energy_above_hull_meV_per_atom": 3}, "notes_on_the_results": {"notes": ["By their coarse meshes of k-points, the list's energies can be several meV off.", "The polarisation is averaged over about 0.1 eV, and is negative since it favours the minority spin.", "Spins are opposed in all of the Co–Co pairs at 2.67 Å and in all at 2.71 Å.", "This is the lowest state found from 11 collinear starts. The list's distances and energies, per Co, are from rougher runs with fewer k-points, on the structure relaxed from parallel spins. With the two compared states relaxed and with the full k-points, this state lies 68 meV per Co below parallel spins. The list leaves out further states, from −13.5 up.", "In its magnetic order, a distortion shifts atoms by up to 0.01 Å, which is averaged out in the structure that is given."]}}